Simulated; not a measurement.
{"formula": "Sc6Ru2Al", "space_group": "Immm", "property": "Bader charges", "method": {"name": "r²SCAN, with Bader's analysis of the density", "program": "our DFT code", "known_error": "In our tests on over 100 crystals, our DFT code's and VASP's mean charges of an element differed by 0.01 e in the median, and by about 0.3 e at most, in perchlorates, where our DFT code's match a calculation with all the electrons."}, "notes": ["Sites are numbered by element in the order of the structure's list, and are given only where an element's atoms differ by 0.05 e or more.", "A Bader charge is not an oxidation state: in a salt it's usually smaller, and in an alloy it also counts how the atoms share the space.", "Our own script averages the atoms' charges, and gives any maximum of the density on a bond between two like atoms of a non-metal or metalloid to those atoms.", "Electrons between the atoms, as in an electride, count as an atom's unless the density has a maximum there."], "structure": {"cell": {"a": 8.672, "b": 8.764, "c": 9.801}, "sites": [["Sc", "8l", 0, 0.2983, 0.2411], ["Sc", "8m", 0.1925, 0, 0.1685], ["Sc", "8n", 0.2866, 0.3181, 0], ["Ru", "4g", 0, 0.1797, 0], ["Ru", "4i", 0, 0, 0.3634], ["Al", "2b", 0, 0.5, 0.5], ["Al", "2d", 0.5, 0, 0.5]], "relaxed_in": "r²SCAN", "starting_structure": "a guess, made by putting other elements into a known structure and scaling its cell"}, "values": {"mean_charges_e": {"Sc": 1.24, "Ru": -2.72, "Al": -1.97}, "charges_of_unlike_sites_e": {"Sc1": 1.12, "Sc2": 1.24, "Sc3": 1.34, "Ru1": -2.75, "Ru2": -2.7, "Al1": -2.67, "Al2": -1.27}, "mean_basin_volumes_Å3": {"Sc": 14.4, "Ru": 32.3, "Al": 35.3}}, "ground_state": {"method": "r²SCAN", "program": "our DFT code", "energy_above_hull_meV_per_atom": 46, "magnetic_order": "none"}, "run_times": {"this_property": ["Our DFT code, r²SCAN single point with Bader charges (18 atoms, 256 k-points): 55 s on 16 vCPUs (Intel Xeon)."]}}